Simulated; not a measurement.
{"series": "Adsorption of the compounds MCl3 on fluorinated bixbyite In₂O₃(111), with 10.1 F per nm²", "what_changes": "the central atom M", "about": "These values are gathered from the members' own records, and the series may have further members that aren't given here. A pair of members is compared in the methods that have both. The methods disagree on it if two put it in opposite orders, each by more than any stated margin, and it's otherwise too close to tell if one is within that margin. Signs are counted likewise. A percentage is null where the mean size is within the margin. Agreement between methods doesn't show that they're right.", "quantities": [{"quantity": "adsorption energy, in eV", "methods_and_checks": ["Plane-wave PAW DFT, with one adsorbate in a periodic slab's cell. A learned potential proposed the poses, r²SCAN+rVV10 relaxed the best, and the other functionals took its lowest structure, which they relaxed again on metals and left as it was elsewhere, so another form may be lower in them. Each value is for the lowest structure found in which the adsorbate stays whole, counted from the clean slab and the free adsorbate, and is negative for binding. A member that reacted in every start, or in effect in its lowest structure, is missing. Reactions weren't searched for and no barrier was calculated, so a member with no remark on a lower product may be only metastable too. Members can also differ in their cell, as each one's coverage shows, and unlike surfaces in their slab's thickness and in how fully they're ended."], "members": [{"member": "BCl3", "note": "0.6 per nm²; B bonded to the surface's F at 1.41 Å, with 1 In–F bond of the slab opened; its class is unchecked against measurements", "r²SCAN+rVV10": -1.69, "rev-vdW-DF2": -1.37, "RPBE-D3": -1.1, "HSE06-D3": -1.7, "ωB97M-V": -1.71}, {"member": "AlCl3", "note": "0.6 per nm²; Al bonded to the surface's F at 1.72 Å, with 1 In–F bond of the slab opened; counted from the monomer, though its vapour can be largely dimers; its class is unchecked against measurements", "r²SCAN+rVV10": -2.88, "rev-vdW-DF2": -2.45, "RPBE-D3": -2.16, "HSE06-D3": -2.89, "ωB97M-V": -2.86}, {"member": "GaCl3", "note": "0.6 per nm²; Ga bonded to the surface's F at 1.84 Å, with 1 In–F bond of the slab opened; counted from the monomer, though its vapour can be largely dimers; its class is unchecked against measurements", "r²SCAN+rVV10": -2.25, "rev-vdW-DF2": -1.79, "RPBE-D3": -1.52, "HSE06-D3": -2.22, "ωB97M-V": -2.22}, {"member": "InCl3", "note": "0.6 per nm²; In bonded to the surface's F at 2.06 Å, with 4 In–F bonds of the slab opened; counted from the monomer, though its vapour can be largely dimers; its class is unchecked against measurements", "r²SCAN+rVV10": -2.47, "rev-vdW-DF2": -1.88, "RPBE-D3": -1.41, "HSE06-D3": -2.43, "ωB97M-V": -2.4}], "agreement": {"margin": 0.05, "all methods": {"on_each_member's_sign": {"agree": 4, "disagree": 0}, "on_each_pair's_order": {"agree": 5, "disagree": 1}}, "rev-vdW-DF2 against r²SCAN+rVV10": {"on_each_member's_sign": {"agree": 4, "disagree": 0}, "on_each_pair's_order": {"agree": 6, "disagree": 0}, "mean_difference": 0.45, "mean_absolute_difference_as_percent_of_the_mean_size": 19.4, "mean_absolute_difference_in_changes_between_members_as_percent_of_their_mean_size": 22.2}, "RPBE-D3 against r²SCAN+rVV10": {"on_each_member's_sign": {"agree": 4, "disagree": 0}, "on_each_pair's_order": {"agree": 5, "disagree": 1}, "mean_difference": 0.775, "mean_absolute_difference_as_percent_of_the_mean_size": 33.4, "mean_absolute_difference_in_changes_between_members_as_percent_of_their_mean_size": 37.5}, "HSE06-D3 against r²SCAN+rVV10": {"on_each_member's_sign": {"agree": 4, "disagree": 0}, "on_each_pair's_order": {"agree": 6, "disagree": 0}, "mean_difference": 0.0125, "mean_absolute_difference_as_percent_of_the_mean_size": 1.0, "mean_absolute_difference_in_changes_between_members_as_percent_of_their_mean_size": 5.0}, "ωB97M-V against r²SCAN+rVV10": {"on_each_member's_sign": {"agree": 4, "disagree": 0}, "on_each_pair's_order": {"agree": 6, "disagree": 0}, "mean_difference": 0.025, "mean_absolute_difference_as_percent_of_the_mean_size": 1.5, "mean_absolute_difference_in_changes_between_members_as_percent_of_their_mean_size": 7.4}}}]}